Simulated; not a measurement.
{"material": "Fm-3m Rh(100) on P4/mmm TlAlF₄(001)", "family": "metals on semiconductors and insulators", "design": {"substrate": "TlAlF4", "film": "Rh", "fit": 1}, "method": "One abrupt interface between two stoichiometric slabs in vacuum, at 0 K, with the film strained to the substrate. Indices are on the axes of each space group's standard setting. Each crystal was relaxed beforehand in r²SCAN+rVV10 in VASP. The learned potential PET-MAD ranked its faces and endings, and with D3 chose the arrangement, and but for magnetic metals and some other magnets set the film's thinning and inner displacements and each slab's far face, which DFT holds as they are. r²SCAN+rVV10 in our DFT code (PAW, 480 eV, dipole correction) relaxed up to 6 Å on each side of the interface, and the same atoms of each slab alone, for up to three pairs of endings. The values are those of the pair with the highest work of separation less the cost of its two cuts, which is the potential's less what the bare slabs gain in DFT. Band edges are those of the unstrained bulk crystals in HSE06, plus any spin–orbit shift from r²SCAN in VASP, lined up by the atoms' potentials in each slab's middle, and followed to the interface along any field there.", "check_against_measurements": {"summary": "The barriers were compared with published measurements on 249 pairs, whatever face was measured and with a pair's two barriers related by its measured gap, and were 0.45 eV off for electrons and 0.53 for holes (root mean square), with the largest misses on wide gaps. Their differences between two substrates under one metal beat predicting none, though for electrons only narrowly without the gaps of over 5 eV, but those between two metals on one substrate didn't: they were 0.44 eV off against 0.38, though 70% of those measured at 0.2 eV or more had the right sign. The works were compared with those of 62 pairs, mostly from liquid drops on ceramics or glass and then raised by 28% (the median by which the solid metals' calculated surface energies exceed their liquids' measured surface tensions), and were 0.76 J/m² too high on average, most of all on nitrides, SiC and diamond, and their differences were worse than predicting none (1.04 against 0.54 J/m²). The dipole is unchecked. Where two metals' barriers were calculated to differ by 0.65 eV or more, the measured difference was typically a third of that, so a ranking of metals is the calculation's, and may not hold in real contacts. The 25 electron barriers that were calculated at 0.6 eV or less, with 1.5 eV or more for holes, were 0.5 eV too low on average. About a fifth of the library was added after this comparison: most of its magnets, ordered alloys and semimetals, every crystal of over 24 atoms, and those with Pr, Nd or a noble gas. Eleven electron barriers with those metals, seven of them Cr's, were then 0.77 eV off, or 0.43 without Cr on BN, which was 2.2 eV too low. Three more were stopped unfinished.", "properties": {"electron barrier": {"bar": "missed, with an error in a change of substrate of 0.63 eV, against a bar of 0.40 and 1.31 for predicting no change", "least_change_taken_as_resolved": "0.65 eV"}, "hole barrier": {"bar": "missed, with an error in a change of substrate of 0.80 eV, against a bar of 0.40 and 1.71 for predicting no change", "least_change_taken_as_resolved": "0.8 eV"}}, "failed": {"a barrier's change between two metals on one substrate": "an error of 0.44 eV, against a bar of 0.40 and 0.38 for predicting no change", "work of separation": "an error in a change of 1.04 J/m², against a bar of 0.45 and 0.54 for predicting no change"}}, "known_limit": "Against measurements of liquid metals on crystals with a gap, this method's works of separation did worse than predicting no change. They are those of ideal, clean faces, and can be many times the measured ones, above all on diamond, SiC and nitrides.", "warnings": ["Nothing tests how far the two crystals would react in time, or whether this interface could be grown. Other faces, endings or oxygen contents can give very different values."], "caution": "Some of these results are doubtful; see the notes after them.", "substrate": {"formula": "TlAlF4", "space_group": "P4/mmm", "lattice_lengths_A": [3.623, 3.623, 6.263], "face": "(001)", "cells_in_the_ending": 2, "outer_planes_before_relaxing": "Tl, F₂ at 1.4 Å", "on_the_relaxed_bare_face": "each element's outermost atom lies at a depth of 0.0 Å for Tl, 0.9 Å for F and 2.6 Å for Al", "hse06_gap_eV": 5.26, "r2scan_rvv10_gap_without_spin_orbit_coupling_eV": 4.67, "spin_orbit_coupling_included": true, "bare_ionisation_energy_eV": 6.8, "bare_electron_affinity_eV": 1.54}, "film": {"formula": "Rh", "space_group": "Fm-3m", "lattice_lengths_A": [3.795, 3.795, 3.795], "face": "(100)", "cells_in_the_ending": 1, "outer_planes_before_relaxing": "Rh, Rh at 1.9 Å", "note": "The lattice lengths are the unstrained crystal's, and the bare levels the strained film's.", "bare_work_function_eV": 5.2}, "fit": "4 cells of Rh(100) on 2 of TlAlF₄(001), with [01-1] along [110], in 26.3 Å² and 64 atoms; the film is strained by −4.5% and −4.5% in the plane and +4.0% along its normal", "values": {"electron_barrier_eV": 2.58, "hole_barrier_eV": 2.69, "work_of_separation_J_per_m2": 0.76, "shortest_distance_across_A": 2.85, "interface_dipole_eV": 1.08}, "standard_errors": {}, "definitions": {"electron_barrier_eV": "The substrate's conduction edge less the Fermi level.", "hole_barrier_eV": "The Fermi level less the substrate's valence edge.", "work_of_separation_J_per_m2": "The energy to part the interface into two relaxed slabs, with the film still strained.", "shortest_distance_across_A": "The shortest distance between an atom of the substrate and one of the film.", "interface_dipole_eV": "How far joining raises the film's levels against the substrate's, from where a common vacuum level puts them."}, "search": ["the learned potential PET-MAD, with D3's dispersion, relaxed 32 placings, and has a work of separation of 0.64 J/m² for this one", "TlAlF₄(001) is made neutral by a partly filled outer plane, and ends, before relaxing and in 2 cells of its face, in Tl, F₂ at 1.4 Å"], "other_endings": [], "bonding": "shortest distance across 2.85 Å (Rh–Tl, the film's atom first); contacts within 1.17 times their covalent radii and 0.7 Å of both atoms' shortest: Rh–Tl 15.2 per nm² at 2.85–2.98 Å", "structure": {"cell_A": [[3.623, 3.623, 0.0], [-3.623, 3.623, 0.0], [0.0, 0.0, 44.8]], "symbols": "Tl F F Al F F Al F F F F Tl Tl F F Al F F Al F F F F Tl Tl F F Al F F Al F F F F Tl Rh Rh Rh Rh Rh Rh Rh Rh Rh Rh Rh Rh Rh Rh Rh Rh Rh Rh Rh Rh Rh Rh Rh Rh Rh Rh Rh Rh", "substrate_atoms": 36, "positions_from_the_learned_potential_A": [[-3.62, 3.62, 6.51], [1.8, 1.82, 7.4], [1.82, 5.41, 7.4], [-1.81, 5.43, 9.16], [0.0, 5.76, 9.16], [1.51, 3.62, 9.2], [-1.81, 1.81, 9.16], [0.0, 1.49, 9.17], [-1.52, 3.62, 9.16], [-1.8, 5.42, 10.93], [-1.81, 1.83, 10.93], [0.0, 0.0, 12.3], [0.0, 3.62, 12.3], [-1.81, 5.43, 13.66], [-1.81, 1.81, 13.66], [-1.81, 5.43, 15.43], [0.0, 5.43, 15.43], [1.81, 3.62, 15.43], [-1.81, 1.81, 15.43], [0.0, 1.81, 15.43], [-1.81, 3.62, 15.43], [-1.81, 5.43, 17.2], [-1.81, 1.81, 17.2], [0.0, 0.0, 18.56], [0.0, 3.62, 18.56], [-1.64, 5.49, 19.94], [1.64, 5.37, 19.94], [1.8, 1.83, 21.69], [-0.01, 5.16, 21.91], [2.07, 3.65, 21.76], [-1.82, 1.83, 21.69], [-0.01, 2.12, 21.48], [-2.1, 3.65, 21.6], [1.59, 1.8, 23.44], [-1.64, 1.94, 23.44], [-0.0, 3.57, 24.34], [-0.03, 5.3, 38.29], [-1.84, 5.3, 36.36], [-0.03, 1.68, 34.4], [-1.85, 5.3, 32.44], [-0.03, 1.68, 30.48], [-1.85, 5.3, 28.52], [-0.03, 1.67, 26.58], [-1.84, 3.49, 38.29], [-0.03, 7.11, 36.36], [1.78, 3.49, 34.4], [-0.03, 7.11, 32.44], [1.78, 3.49, 30.47], [-0.03, 7.1, 28.51], [1.79, 3.49, 26.58], [1.78, 3.49, 38.29], [-0.03, 3.49, 36.36], [-1.84, 3.49, 34.4], [-0.03, 3.49, 32.44], [-1.84, 3.49, 30.47], [-0.03, 3.49, 28.51], [-1.85, 3.49, 26.58], [-0.03, 1.68, 38.29], [1.78, 5.3, 36.36], [-0.03, 5.3, 34.4], [1.78, 5.3, 32.44], [-0.03, 5.3, 30.47], [1.78, 5.3, 28.52], [-0.03, 5.32, 26.57]], "relaxed_positions_A": [[-3.62, 3.62, 6.51], [1.8, 1.82, 7.4], [1.82, 5.41, 7.4], [-1.81, 5.43, 9.16], [0.0, 5.76, 9.16], [1.51, 3.62, 9.2], [-1.81, 1.81, 9.16], [0.0, 1.49, 9.17], [-1.52, 3.62, 9.16], [-1.8, 5.42, 10.93], [-1.81, 1.83, 10.93], [0.0, 0.0, 12.3], [0.0, 3.62, 12.3], [-1.81, 5.43, 13.66], [-1.81, 1.81, 13.66], [-1.81, 5.43, 15.43], [0.0, 5.43, 15.43], [1.81, 3.62, 15.43], [-1.81, 1.81, 15.43], [0.0, 1.81, 15.43], [-1.81, 3.62, 15.43], [-1.81, 5.43, 17.2], [-1.81, 1.81, 17.2], [0.0, 0.0, 18.56], [0.0, 3.62, 18.56], [-1.62, 5.5, 19.93], [1.62, 5.37, 19.93], [1.79, 1.84, 21.68], [-0.01, 5.16, 21.92], [2.07, 3.65, 21.75], [-1.82, 1.84, 21.67], [-0.01, 2.13, 21.44], [-2.1, 3.65, 21.58], [1.57, 1.81, 23.42], [-1.62, 1.96, 23.42], [0.01, 3.59, 24.34], [-0.03, 5.29, 38.35], [-1.84, 5.29, 36.42], [-0.03, 1.67, 34.46], [-1.84, 5.29, 32.5], [-0.03, 1.67, 30.52], [-1.85, 5.29, 28.56], [-0.03, 1.67, 26.62], [-1.84, 3.48, 38.35], [-0.03, 7.1, 36.42], [1.78, 3.48, 34.46], [-0.03, 7.11, 32.5], [1.78, 3.48, 30.52], [-0.03, 7.1, 28.55], [1.79, 3.48, 26.62], [1.78, 3.48, 38.35], [-0.03, 3.48, 36.42], [-1.84, 3.48, 34.46], [-0.03, 3.48, 32.5], [-1.84, 3.48, 30.52], [-0.03, 3.48, 28.55], [-1.85, 3.48, 26.62], [-0.03, 1.67, 38.35], [1.78, 5.29, 36.42], [-0.03, 5.29, 34.46], [1.78, 5.29, 32.5], [-0.03, 5.29, 30.52], [1.78, 5.3, 28.56], [-0.03, 5.31, 26.61]], "largest_force_eV_per_A": 0.036}, "notes_on_the_results": {"warnings": ["TlAlF₄'s bare levels, and so the dipole, are those of its partly filled plane, and may be far from a real surface's. So may the line-up, where the crystals hardly bond."]}, "run_times": ["structure search with the learned potential PET-MAD and D3 (64 atoms): 213 s on 16 vCPUs (AMD EPYC).", "r²SCAN+rVV10 potentials and edges of a bulk crystal in our DFT code (6 atoms): 4 s on 16 vCPUs (AMD EPYC).", "HSE06 band edges of a bulk crystal in our DFT code (6 atoms): 8 s on 16 vCPUs (Intel Xeon).", "r²SCAN+rVV10 relaxation of a slab in our DFT code, 3 runs (28 to 64 atoms): 58 to 156 s each on 16 vCPUs (Intel Xeon).", "r²SCAN+rVV10 single point of a slab in our DFT code, 3 runs (28 to 64 atoms): 32 to 147 s each on 16 vCPUs (Intel Xeon)."]}